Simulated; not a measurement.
{"material": "P3₁21 Te(10-10) on R-3m Bi₂Te₂Se(0001)", "family": "junctions of semiconductors and insulators", "design": {"substrate": "Bi2Te2Se", "film": "Te", "fit": 1}, "method": "One abrupt interface between two stoichiometric slabs in vacuum, at 0 K, with the film strained to the substrate. Indices are on the axes of each space group's standard setting. Each crystal was relaxed beforehand in r²SCAN+rVV10 in VASP. The learned potential PET-MAD ranked its faces and endings, and with D3 chose the arrangement, and but for magnetic metals and some other magnets set the film's thinning and inner displacements and each slab's far face, which DFT holds as they are. r²SCAN+rVV10 in our DFT code (PAW, 480 eV, dipole correction) relaxed up to 6 Å on each side of the interface, and the same atoms of each slab alone, for up to three pairs of endings. The values are those of the pair with the highest work of separation less the cost of its two cuts, which is the potential's less what the bare slabs gain in DFT. Band edges are those of the unstrained bulk crystals in HSE06, plus any spin–orbit shift, lined up by the atoms' potentials in each slab's middle, and followed to the interface along any field there. The spin–orbit shifts of Bi₂Te₂Se and Te are HSE06's own, on that build. They're how far the whole zone's edges move, against the mean potential, when the coupling is turned on.", "check_against_measurements": {"summary": "The valence offsets were compared with published measurements on 103 pairs, whatever face was measured, and the conduction offsets on 40, many of them derived from measured gaps. They were 0.91 and 0.93 eV off (root mean square). Half of the valence offsets were within 0.38 eV, but 19 missed by over 1 eV, and the worst by 3.9 eV. Sorted afterwards, those with a face that is said to be made neutral by a partly filled plane, or with a warning of a field, did no better than predicting no change, and those with a gap of over 6 eV were about 1.2 eV off. The work and the dipole are unchecked. About a fifth of the library was added after this comparison: most of its magnets, ordered alloys and semimetals, every crystal of over 24 atoms, and those with Pr, Nd or a noble gas.", "properties": {"valence offset": {"bar": "missed, with a mean error in a change of 0.92 eV, against a bar of 0.35 and 1.76 for predicting no change", "least_change_taken_as_resolved": "0.95 eV"}, "conduction offset": {"bar": "missed, with a mean error in a change of 0.70 eV, against a bar of 0.35 and 1.42 for predicting no change", "least_change_taken_as_resolved": "0.95 eV"}}}, "known_limit": "Our DFT code often warns that a k-mesh, which is shifted off Γ, lacks the crystal's symmetry. For 107 bulk crystals with that warning, the HSE06 gaps were within 0.1 eV of VASP's. Its effect on the slabs is untested.", "warnings": ["Nothing tests how far the two crystals would react in time, or whether this interface could be grown. Other faces, endings or oxygen contents can give very different values."], "caution": "Some of these results are doubtful; see the notes after them.", "substrate": {"formula": "Bi2Te2Se", "space_group": "R-3m", "lattice_lengths_A": [4.306, 4.306, 30.945], "face": "(0001)", "cells_in_the_ending": 1, "outer_planes_before_relaxing": "Te, Bi at 1.8 Å", "on_the_relaxed_bare_face": "each element's outermost atom lies at a depth of 0.0 Å for Te, 1.8 Å for Bi and 3.6 Å for Se", "hse06_gap_eV": 0.24, "r2scan_rvv10_gap_without_spin_orbit_coupling_eV": 0.54, "spin_orbit_coupling_included": true, "bare_ionisation_energy_eV": 5.41, "bare_electron_affinity_eV": 5.17}, "film": {"formula": "Te", "space_group": "P3_121", "lattice_lengths_A": [4.467, 4.467, 5.95], "face": "(10-10)", "cells_in_the_ending": 1, "outer_planes_before_relaxing": "Te, Te at 1.0 Å, Te at 2.1 Å", "note": "The lattice lengths are the unstrained crystal's, and the bare levels the strained film's.", "hse06_gap_eV": 0.36, "r2scan_rvv10_gap_without_spin_orbit_coupling_eV": 0.34, "spin_orbit_coupling_included": true, "bare_ionisation_energy_eV": 4.74, "bare_electron_affinity_eV": 4.38}, "fit": "6 cells of Te(10-10) on 10 of Bi₂Te₂Se(0001), with [1-21-3] along [10-10], in 160.6 Å² and 258 atoms; the film is strained by +3.2% and −2.4% in the plane and −1.2% along its normal", "values": {"valence_offset_eV": null, "conduction_offset_eV": null, "work_of_separation_J_per_m2": 0.23, "shortest_distance_across_A": 3.49, "interface_dipole_eV": null, "alignment": null}, "standard_errors": {}, "definitions": {"valence_offset_eV": "The film's valence edge less the substrate's.", "conduction_offset_eV": "The film's conduction edge less the substrate's.", "work_of_separation_J_per_m2": "The energy to part the interface into two relaxed slabs, with the film still strained.", "shortest_distance_across_A": "The shortest distance between an atom of the substrate and one of the film.", "interface_dipole_eV": "How far joining raises the film's levels against the substrate's, from where a common vacuum level puts them."}, "search": ["the learned potential PET-MAD, with D3's dispersion, relaxed 32 placings, and has a work of separation of 0.24 J/m² for this one", "Bi₂Te₂Se ends, before relaxing and in one cell of its face, in Te, Bi at 1.8 Å", "Te ends, before relaxing and in one cell of its face, in Te, Te at 1.0 Å, Te at 2.1 Å", "Te is chiral, and the search may have laid it in either hand"], "other_endings": [], "bonding": "shortest distance across 3.49 Å (Te–Te, the film's atom first); contacts within 1.17 times their covalent radii and 0.7 Å of both atoms' shortest: none", "structure": {"cell_A": [[0.0, 7.459, 0.0], [-21.532, 0.0, 0.0], [0.0, 0.0, 67.2]], "symbols": "Te Bi Se Bi Te Te Bi Se Bi Te Te Bi Se Bi Te Te Bi Se Bi Te Te Bi Se Bi Te Te Bi Se Bi Te Te Bi Se Bi Te Te Bi Se Bi Te Te Bi Se Bi Te Te Bi Se Bi Te Te Bi Se Bi Te Te Bi Se Bi Te Te Bi Se Bi Te Te Bi Se Bi Te Te Bi Se Bi Te Te Bi Se Bi Te Te Bi Se Bi Te Te Bi Se Bi Te Te Bi Se Bi Te Te Bi Se Bi Te Te Bi Se Bi Te Te Bi Se Bi Te Te Bi Se Bi Te Te Bi Se Bi Te Te Bi Se Bi Te Te Bi Se Bi Te Te Bi Se Bi Te Te Bi Se Bi Te Te Bi Se Bi Te Te Bi Se Bi Te Te Te Te Te Te Te Te Te Te Te Te Te Te Te Te Te Te Te Te Te Te Te Te Te Te Te Te Te Te Te Te Te Te Te Te Te Te Te Te Te Te Te Te Te Te Te Te Te Te Te Te Te Te Te Te Te Te Te Te Te Te Te Te Te Te Te Te Te Te Te Te Te Te Te Te Te Te Te Te Te Te Te Te Te Te Te Te Te Te Te Te Te Te Te Te Te Te Te Te Te Te Te Te Te Te Te Te Te", "substrate_atoms": 150, "positions_from_the_learned_potential_A": [[-17.22, 0.0, 7.52], [-15.07, 1.25, 9.27], [-17.22, 2.49, 11.12], [-12.92, 0.0, 12.96], [-15.07, 1.24, 14.72], [-17.23, 2.49, 17.82], [-12.92, 0.0, 19.58], [-15.07, 1.24, 21.43], [-17.23, 2.49, 23.27], [-15.07, 3.73, 25.03], [-15.07, 1.24, 28.14], [-17.23, 2.49, 29.9], [-17.23, 0.01, 31.71], [-15.07, 1.28, 33.53], [-17.17, 2.5, 35.29], [-19.37, 3.73, 7.52], [-17.22, 4.98, 9.27], [-19.37, 6.22, 11.12], [-15.07, 3.73, 12.96], [-17.23, 4.97, 14.72], [-19.38, 6.22, 17.82], [-15.07, 3.73, 19.58], [-17.23, 4.97, 21.43], [-19.38, 6.22, 23.27], [-17.23, 7.46, 25.03], [-17.23, 4.97, 28.14], [-19.38, 6.22, 29.9], [-19.39, 3.73, 31.73], [-17.27, 4.99, 33.56], [-19.38, 6.22, 35.38], [-12.91, 0.0, 7.52], [-10.76, 1.25, 9.27], [-12.91, 2.49, 11.12], [-8.61, 0.0, 12.96], [-10.77, 1.24, 14.72], [-12.92, 2.49, 17.82], [-8.61, 0.0, 19.58], [-10.77, 1.24, 21.43], [-12.92, 2.49, 23.27], [-10.77, 3.73, 25.03], [-10.77, 1.24, 28.14], [-12.92, 2.49, 29.9], [-12.92, 7.42, 31.7], [-10.82, 1.2, 33.58], [-12.95, 2.46, 35.38], [-15.06, 3.73, 7.52], [-12.91, 4.98, 9.27], [-15.07, 6.22, 11.12], [-10.77, 3.73, 12.96], [-12.92, 4.97, 14.72], [-15.07, 6.22, 17.82], [-10.77, 3.73, 19.58], [-12.92, 4.97, 21.43], [-15.07, 6.22, 23.27], [-12.92, 7.46, 25.03], [-12.92, 4.97, 28.14], [-15.07, 6.22, 29.9], [-15.08, 3.75, 31.7], [-12.93, 4.93, 33.58], [-15.1, 6.27, 35.26], [-8.6, 0.0, 7.52], [-6.45, 1.25, 9.27], [-8.61, 2.49, 11.12], [-4.31, 0.0, 12.96], [-6.46, 1.24, 14.72], [-8.61, 2.49, 17.82], [-4.31, 0.0, 19.58], [-6.46, 1.24, 21.43], [-8.61, 2.49, 23.27], [-6.46, 3.73, 25.03], [-6.46, 1.24, 28.14], [-8.61, 2.49, 29.9], [-8.61, 0.0, 31.74], [-6.45, 1.22, 33.61], [-8.67, 2.47, 35.28], [-10.76, 3.73, 7.52], [-8.61, 4.98, 9.27], [-10.76, 6.22, 11.12], [-6.46, 3.73, 12.96], [-8.61, 4.97, 14.72], [-10.77, 6.22, 17.82], [-6.46, 3.73, 19.58], [-8.61, 4.97, 21.43], [-10.77, 6.22, 23.27], [-8.61, 7.46, 25.03], [-8.61, 4.97, 28.14], [-10.77, 6.22, 29.9], [-10.77, 3.71, 31.74], [-8.61, 4.96, 33.55], [-10.77, 6.15, 35.31], [-4.3, 0.0, 7.52], [-2.15, 1.25, 9.27], [-4.3, 2.49, 11.12], [-0.0, 0.0, 12.96], [-2.15, 1.24, 14.72], [-4.31, 2.49, 17.82], [-0.0, 0.0, 19.58], [-2.15, 1.24, 21.43], [-4.31, 2.49, 23.27], [-2.15, 3.73, 25.03], [-2.15, 1.24, 28.14], [-4.31, 2.49, 29.9], [-4.31, 7.46, 31.75], [-2.16, 1.25, 33.6], [-4.31, 2.48, 35.4], [-6.45, 3.73, 7.52], [-4.3, 4.98, 9.27], [-6.45, 6.22, 11.12], [-2.15, 3.73, 12.96], [-4.31, 4.97, 14.72], [-6.46, 6.22, 17.82], [-2.15, 3.73, 19.58], [-4.31, 4.97, 21.43], [-6.46, 6.22, 23.27], [-4.31, 7.46, 25.03], [-4.31, 4.97, 28.14], [-6.46, 6.22, 29.9], [-6.45, 3.72, 31.73], [-4.32, 4.95, 33.62], [-6.48, 6.2, 35.38], [-21.52, 0.0, 7.52], [-19.37, 1.25, 9.27], [-21.53, 2.49, 11.12], [-17.23, 0.0, 12.96], [-19.38, 1.24, 14.72], [-21.53, 2.49, 17.82], [-17.23, 0.0, 19.58], [-19.38, 1.24, 21.43], [-0.0, 2.49, 23.27], [-19.38, 3.73, 25.03], [-19.38, 1.24, 28.14], [-0.0, 2.49, 29.9], [-0.0, 0.01, 31.74], [-19.39, 1.24, 33.6], [-21.52, 2.5, 35.36], [-2.14, 3.73, 7.52], [-21.53, 4.98, 9.27], [-2.15, 6.22, 11.12], [-19.38, 3.73, 12.96], [-0.0, 4.97, 14.72], [-2.15, 6.22, 17.82], [-19.38, 3.73, 19.58], [-0.0, 4.97, 21.43], [-2.15, 6.22, 23.27], [-0.0, 7.46, 25.03], [-21.53, 4.97, 28.14], [-2.15, 6.22, 29.9], [-2.15, 3.74, 31.74], [-0.0, 4.98, 33.6], [-2.16, 6.22, 35.34], [-4.69, 2.54, 59.68], [-2.14, 1.8, 58.78], [-2.37, 6.6, 57.7], [-2.95, 3.62, 55.82], [-3.95, 0.41, 54.83], [-0.58, 0.24, 53.81], [-4.74, 2.34, 52.01], [-2.16, 1.66, 51.01], [-2.37, 6.46, 49.99], [-2.95, 3.58, 48.19], [-3.95, 0.41, 47.19], [-0.58, 0.24, 46.17], [-4.74, 2.34, 44.36], [-2.16, 1.66, 43.37], [-2.37, 6.45, 42.36], [-2.98, 3.48, 40.47], [-3.91, 0.32, 39.4], [-0.5, 0.19, 38.49], [-8.27, 0.05, 59.68], [-5.73, 6.77, 58.78], [-5.95, 4.12, 57.7], [-6.54, 1.13, 55.82], [-7.54, 5.39, 54.83], [-4.17, 5.22, 53.81], [-8.33, 7.31, 52.01], [-5.75, 6.63, 51.01], [-5.96, 3.97, 49.99], [-6.54, 1.1, 48.19], [-7.54, 5.39, 47.19], [-4.17, 5.22, 46.17], [-8.33, 7.31, 44.36], [-5.75, 6.63, 43.37], [-5.98, 3.97, 42.37], [-6.47, 1.0, 40.54], [-7.46, 5.35, 39.46], [-4.18, 5.13, 38.5], [-15.45, 2.54, 59.68], [-12.91, 1.8, 58.78], [-13.13, 6.6, 57.7], [-13.71, 3.62, 55.82], [-14.72, 0.41, 54.83], [-11.34, 0.24, 53.81], [-15.51, 2.34, 52.01], [-12.92, 1.66, 51.01], [-13.14, 6.46, 49.99], [-13.71, 3.58, 48.19], [-14.72, 0.41, 47.19], [-11.34, 0.24, 46.17], [-15.51, 2.34, 44.36], [-12.92, 1.66, 43.37], [-13.15, 6.45, 42.36], [-13.69, 3.46, 40.51], [-14.69, 0.28, 39.38], [-11.25, 0.26, 38.53], [-11.86, 5.02, 59.68], [-9.32, 4.29, 58.78], [-9.54, 1.63, 57.7], [-10.12, 6.1, 55.82], [-11.13, 2.9, 54.83], [-7.76, 2.73, 53.81], [-11.92, 4.83, 52.01], [-9.34, 4.14, 51.01], [-9.55, 1.49, 49.99], [-10.13, 6.07, 48.19], [-11.13, 2.9, 47.19], [-7.76, 2.73, 46.17], [-11.92, 4.83, 44.36], [-9.34, 4.14, 43.37], [-9.54, 1.48, 42.35], [-10.09, 6.03, 40.49], [-11.08, 2.88, 39.47], [-7.62, 2.68, 38.57], [-19.04, 0.05, 59.68], [-16.5, 6.77, 58.78], [-16.72, 4.12, 57.7], [-17.3, 1.13, 55.82], [-18.31, 5.39, 54.83], [-14.93, 5.22, 53.81], [-19.1, 7.31, 52.01], [-16.51, 6.63, 51.01], [-16.73, 3.97, 49.99], [-17.3, 1.1, 48.19], [-18.31, 5.39, 47.19], [-14.93, 5.22, 46.17], [-19.1, 7.31, 44.36], [-16.51, 6.63, 43.37], [-16.73, 3.96, 42.36], [-17.29, 0.94, 40.49], [-18.32, 5.26, 39.42], [-14.8, 5.08, 38.48], [-1.1, 5.02, 59.68], [-20.09, 4.29, 58.78], [-20.31, 1.63, 57.7], [-20.89, 6.1, 55.82], [-0.36, 2.9, 54.83], [-18.52, 2.73, 53.81], [-1.15, 4.83, 52.01], [-20.1, 4.14, 51.01], [-20.32, 1.49, 49.99], [-20.89, 6.07, 48.19], [-0.36, 2.9, 47.19], [-18.52, 2.73, 46.17], [-1.15, 4.83, 44.36], [-20.1, 4.14, 43.37], [-20.32, 1.47, 42.37], [-20.89, 5.97, 40.47], [-0.35, 2.83, 39.47], [-18.66, 2.59, 38.62]], "relaxed_positions_A": [[-17.22, 0.0, 7.52], [-15.07, 1.25, 9.27], [-17.22, 2.49, 11.12], [-12.92, 0.0, 12.96], [-15.07, 1.24, 14.72], [-17.23, 2.49, 17.82], [-12.92, 0.0, 19.58], [-15.07, 1.24, 21.43], [-17.23, 2.49, 23.27], [-15.07, 3.73, 25.03], [-15.07, 1.24, 28.14], [-17.23, 2.49, 29.9], [-17.24, 0.0, 31.73], [-15.07, 1.27, 33.53], [-17.17, 2.48, 35.3], [-19.37, 3.73, 7.52], [-17.22, 4.98, 9.27], [-19.37, 6.22, 11.12], [-15.07, 3.73, 12.96], [-17.23, 4.97, 14.72], [-19.38, 6.22, 17.82], [-15.07, 3.73, 19.58], [-17.23, 4.97, 21.43], [-19.38, 6.22, 23.27], [-17.23, 7.46, 25.03], [-17.23, 4.97, 28.14], [-19.38, 6.22, 29.9], [-19.39, 3.72, 31.75], [-17.25, 4.98, 33.57], [-19.37, 6.2, 35.38], [-12.91, 0.0, 7.52], [-10.76, 1.25, 9.27], [-12.91, 2.49, 11.12], [-8.61, 0.0, 12.96], [-10.77, 1.24, 14.72], [-12.92, 2.49, 17.82], [-8.61, 0.0, 19.58], [-10.77, 1.24, 21.43], [-12.92, 2.49, 23.27], [-10.77, 3.73, 25.03], [-10.77, 1.24, 28.14], [-12.92, 2.49, 29.9], [-12.91, 7.42, 31.71], [-10.8, 1.21, 33.58], [-12.94, 2.46, 35.36], [-15.06, 3.73, 7.52], [-12.91, 4.98, 9.27], [-15.07, 6.22, 11.12], [-10.77, 3.73, 12.96], [-12.92, 4.97, 14.72], [-15.07, 6.22, 17.82], [-10.77, 3.73, 19.58], [-12.92, 4.97, 21.43], [-15.07, 6.22, 23.27], [-12.92, 7.46, 25.03], [-12.92, 4.97, 28.14], [-15.07, 6.22, 29.9], [-15.08, 3.74, 31.71], [-12.92, 4.94, 33.59], [-15.09, 6.26, 35.28], [-8.6, 0.0, 7.52], [-6.45, 1.25, 9.27], [-8.61, 2.49, 11.12], [-4.31, 0.0, 12.96], [-6.46, 1.24, 14.72], [-8.61, 2.49, 17.82], [-4.31, 0.0, 19.58], [-6.46, 1.24, 21.43], [-8.61, 2.49, 23.27], [-6.46, 3.73, 25.03], [-6.46, 1.24, 28.14], [-8.61, 2.49, 29.9], [-8.6, -0.0, 31.75], [-6.44, 1.22, 33.62], [-8.67, 2.46, 35.29], [-10.76, 3.73, 7.52], [-8.61, 4.98, 9.27], [-10.76, 6.22, 11.12], [-6.46, 3.73, 12.96], [-8.61, 4.97, 14.72], [-10.77, 6.22, 17.82], [-6.46, 3.73, 19.58], [-8.61, 4.97, 21.43], [-10.77, 6.22, 23.27], [-8.61, 7.46, 25.03], [-8.61, 4.97, 28.14], [-10.77, 6.22, 29.9], [-10.77, 3.71, 31.75], [-8.61, 4.95, 33.56], [-10.76, 6.15, 35.32], [-4.3, 0.0, 7.52], [-2.15, 1.25, 9.27], [-4.3, 2.49, 11.12], [0.0, 0.0, 12.96], [-2.15, 1.24, 14.72], [-4.31, 2.49, 17.82], [0.0, 0.0, 19.58], [-2.15, 1.24, 21.43], [-4.31, 2.49, 23.27], [-2.15, 3.73, 25.03], [-2.15, 1.24, 28.14], [-4.31, 2.49, 29.9], [-4.3, 7.45, 31.77], [-2.15, 1.24, 33.62], [-4.31, 2.47, 35.4], [-6.45, 3.73, 7.52], [-4.3, 4.98, 9.27], [-6.45, 6.22, 11.12], [-2.15, 3.73, 12.96], [-4.31, 4.97, 14.72], [-6.46, 6.22, 17.82], [-2.15, 3.73, 19.58], [-4.31, 4.97, 21.43], [-6.46, 6.22, 23.27], [-4.31, 7.46, 25.03], [-4.31, 4.97, 28.14], [-6.46, 6.22, 29.9], [-6.45, 3.71, 31.75], [-4.31, 4.95, 33.63], [-6.47, 6.19, 35.38], [-21.52, 0.0, 7.52], [-19.37, 1.25, 9.27], [-21.53, 2.49, 11.12], [-17.23, 0.0, 12.96], [-19.38, 1.24, 14.72], [-21.53, 2.49, 17.82], [-17.23, 0.0, 19.58], [-19.38, 1.24, 21.43], [0.0, 2.49, 23.27], [-19.38, 3.73, 25.03], [-19.38, 1.24, 28.14], [0.0, 2.49, 29.9], [-0.0, 0.01, 31.76], [-19.38, 1.24, 33.61], [-21.52, 2.49, 35.37], [-2.14, 3.73, 7.52], [-21.53, 4.98, 9.27], [-2.15, 6.22, 11.12], [-19.38, 3.73, 12.96], [0.0, 4.97, 14.72], [-2.15, 6.22, 17.82], [-19.38, 3.73, 19.58], [0.0, 4.97, 21.43], [-2.15, 6.22, 23.27], [0.0, 7.46, 25.03], [-21.53, 4.97, 28.14], [-2.15, 6.22, 29.9], [-2.15, 3.73, 31.76], [0.01, 4.98, 33.61], [-2.15, 6.2, 35.36], [-4.69, 2.51, 59.63], [-2.15, 1.77, 58.73], [-2.37, 6.57, 57.64], [-2.95, 3.58, 55.76], [-3.96, 0.38, 54.78], [-0.59, 0.21, 53.76], [-4.75, 2.31, 51.95], [-2.17, 1.63, 50.96], [-2.38, 6.43, 49.93], [-2.96, 3.55, 48.13], [-3.96, 0.38, 47.14], [-0.59, 0.21, 46.11], [-4.75, 2.31, 44.31], [-2.17, 1.63, 43.31], [-2.39, 6.4, 42.31], [-3.0, 3.47, 40.47], [-3.88, 0.37, 39.48], [-0.47, 0.2, 38.53], [-8.28, 0.02, 59.63], [-5.74, 6.74, 58.73], [-5.96, 4.09, 57.64], [-6.54, 1.1, 55.76], [-7.55, 5.36, 54.78], [-4.17, 5.19, 53.76], [-8.34, 7.28, 51.95], [-5.76, 6.6, 50.96], [-5.97, 3.94, 49.93], [-6.55, 1.07, 48.13], [-7.55, 5.36, 47.14], [-4.17, 5.19, 46.11], [-8.34, 7.28, 44.31], [-5.76, 6.6, 43.31], [-5.99, 3.91, 42.33], [-6.5, 1.0, 40.53], [-7.45, 5.39, 39.53], [-4.17, 5.15, 38.56], [-15.46, 2.51, 59.63], [-12.92, 1.77, 58.73], [-13.14, 6.57, 57.64], [-13.72, 3.58, 55.76], [-14.73, 0.38, 54.78], [-11.35, 0.21, 53.76], [-15.52, 2.31, 51.95], [-12.93, 1.63, 50.96], [-13.15, 6.43, 49.93], [-13.72, 3.55, 48.13], [-14.73, 0.38, 47.14], [-11.35, 0.21, 46.11], [-15.52, 2.31, 44.31], [-12.93, 1.63, 43.31], [-13.16, 6.39, 42.32], [-13.72, 3.45, 40.53], [-14.67, 0.33, 39.46], [-11.26, 0.27, 38.58], [-11.87, 4.99, 59.63], [-9.33, 4.26, 58.73], [-9.55, 1.6, 57.64], [-10.13, 6.07, 55.76], [-11.14, 2.87, 54.78], [-7.76, 2.7, 53.76], [-11.93, 4.8, 51.95], [-9.34, 4.11, 50.96], [-9.56, 1.46, 49.93], [-10.13, 6.04, 48.13], [-11.14, 2.87, 47.14], [-7.76, 2.7, 46.11], [-11.93, 4.8, 44.31], [-9.34, 4.11, 43.31], [-9.56, 1.43, 42.31], [-10.13, 6.01, 40.48], [-11.06, 2.92, 39.54], [-7.62, 2.7, 38.61], [-19.05, 0.02, 59.63], [-16.51, 6.74, 58.73], [-16.73, 4.09, 57.64], [-17.31, 1.1, 55.76], [-18.32, 5.36, 54.78], [-14.94, 5.19, 53.76], [-19.11, 7.28, 51.95], [-16.52, 6.6, 50.96], [-16.73, 3.94, 49.93], [-17.31, 1.07, 48.13], [-18.32, 5.36, 47.14], [-14.94, 5.19, 46.11], [-19.11, 7.28, 44.31], [-16.52, 6.6, 43.31], [-16.75, 3.91, 42.32], [-17.32, 0.96, 40.5], [-18.27, 5.33, 39.52], [-14.82, 5.09, 38.55], [-1.11, 4.99, 59.63], [-20.1, 4.26, 58.73], [-20.32, 1.6, 57.64], [-20.9, 6.07, 55.76], [-0.37, 2.87, 54.78], [-18.53, 2.7, 53.76], [-1.16, 4.8, 51.95], [-20.11, 4.11, 50.96], [-20.32, 1.46, 49.93], [-20.9, 6.04, 48.13], [-0.37, 2.87, 47.14], [-18.53, 2.7, 46.11], [-1.16, 4.8, 44.31], [-20.11, 4.11, 43.31], [-20.34, 1.42, 42.33], [-20.92, 5.97, 40.48], [-0.31, 2.88, 39.52], [-18.61, 2.64, 38.66]], "largest_force_eV_per_A": 0.017}, "notes_on_the_results": {"warnings": ["Spin–orbit coupling may close or invert Bi₂Te₂Se's gap, so its edges may be out by a few tenths of an eV.", "The comparison with measurements had no search of the whole zone, and took every spin–orbit shift from r²SCAN, so it doesn't test how the edges of Bi₂Te₂Se and Te are found here."], "why_null": "Values of valence_offset_eV, conduction_offset_eV, interface_dipole_eV and alignment that aren't known to be sound are left out."}, "run_times": ["structure search with the learned potential PET-MAD and D3 (258 atoms): 438 s on 16 vCPUs (AMD EPYC).", "r²SCAN+rVV10 potentials and edges of a bulk crystal in our DFT code, 2 runs (3 to 5 atoms): 4 to 8 s each on 16 vCPUs (AMD EPYC).", "HSE06 band edges of a bulk crystal in our DFT code, 2 runs (3 to 5 atoms): 7 to 10 s each on 16 vCPUs (AMD EPYC).", "r²SCAN+rVV10 relaxation of a slab in our DFT code (258 atoms): 870 s on 60 vCPUs (Intel Xeon).", "r²SCAN+rVV10 single point of a slab in our DFT code (258 atoms): 808 s on 60 vCPUs (Intel Xeon).", "r²SCAN+rVV10 relaxation of a slab in our DFT code, 2 runs (108 to 150 atoms): 201 to 453 s each on 16 vCPUs (Intel Xeon).", "r²SCAN+rVV10 single point of a slab in our DFT code, 2 runs (108 to 150 atoms): 175 to 326 s each on 16 vCPUs (AMD EPYC).", "HSE06 band edges of Bi₂Te₂Se, at listed points and over the zone, in our DFT code (5 atoms): 17 s on 16 vCPUs (Intel Xeon).", "HSE06 band edges of Bi₂Te₂Se over the zone, without and with spin–orbit coupling, each started from r²SCAN, in our DFT code (5 atoms): 172 s on 16 vCPUs (Intel Xeon).", "HSE06 band edges of Te, at listed points and over the zone, in our DFT code (3 atoms): 18 s on 16 vCPUs (AMD EPYC).", "HSE06 band edges of Te over the zone, without and with spin–orbit coupling, each started from r²SCAN, in our DFT code (3 atoms): 130 s on 16 vCPUs (Intel Xeon)."]}